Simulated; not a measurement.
{"material": "P6₃/mmc MoTe₂(0001) on R-3m RbLaSe₂(11-20)", "family": "junctions of semiconductors and insulators", "design": {"substrate": "RbLaSe2", "film": "MoTe2", "fit": 1}, "method": "One abrupt interface between two stoichiometric slabs in vacuum, at 0 K, with the film strained to the substrate. Indices are on the axes of each space group's standard setting. Each crystal was relaxed beforehand in r²SCAN+rVV10 in VASP. The learned potential PET-MAD ranked its faces and endings, and with D3 chose the arrangement, and but for magnetic metals and some other magnets set the film's thinning and inner displacements and each slab's far face, which DFT holds as they are. r²SCAN+rVV10 in our DFT code (PAW, 480 eV, dipole correction) relaxed up to 6 Å on each side of the interface, and the same atoms of each slab alone, for up to three pairs of endings. The values are those of the pair with the highest work of separation less the cost of its two cuts, which is the potential's less what the bare slabs gain in DFT. Band edges are those of the unstrained bulk crystals in HSE06, plus any spin–orbit shift from r²SCAN in VASP, lined up by the atoms' potentials in each slab's middle, and followed to the interface along any field there.", "check_against_measurements": {"summary": "The valence offsets were compared with published measurements on 103 pairs, whatever face was measured, and the conduction offsets on 40, many of them derived from measured gaps. They were 0.91 and 0.93 eV off (root mean square). Half of the valence offsets were within 0.38 eV, but 19 missed by over 1 eV, and the worst by 3.9 eV. Sorted afterwards, those with a face that is said to be made neutral by a partly filled plane, or with a warning of a field, did no better than predicting no change, and those with a gap of over 6 eV were about 1.2 eV off. The work and the dipole are unchecked. About a fifth of the library was added after this comparison: most of its magnets, ordered alloys and semimetals, every crystal of over 24 atoms, and those with Pr, Nd or a noble gas.", "properties": {"valence offset": {"bar": "missed, with a mean error in a change of 0.92 eV, against a bar of 0.35 and 1.76 for predicting no change", "least_change_taken_as_resolved": "0.95 eV"}, "conduction offset": {"bar": "missed, with a mean error in a change of 0.70 eV, against a bar of 0.35 and 1.42 for predicting no change", "least_change_taken_as_resolved": "0.95 eV"}}}, "known_limit": "Our DFT code often warns that a k-mesh, which is shifted off Γ, lacks the crystal's symmetry. For 107 bulk crystals with that warning, the HSE06 gaps were within 0.1 eV of VASP's. Its effect on the slabs is untested.", "warnings": ["Nothing tests how far the two crystals would react in time, or whether this interface could be grown. Other faces, endings or oxygen contents can give very different values."], "substrate": {"formula": "RbLaSe2", "space_group": "R-3m", "lattice_lengths_A": [4.443, 4.443, 23.658], "face": "(11-20)", "cells_in_the_ending": 1, "outer_planes_before_relaxing": "RbLaSe₂, RbLaSe₂ at 2.2 Å", "on_the_relaxed_bare_face": "each element's outermost atom lies at a depth of 0.0 Å for Rb, 0.2 Å for Se and 0.4 Å for La", "hse06_gap_eV": 2.87, "r2scan_rvv10_gap_without_spin_orbit_coupling_eV": 2.58, "spin_orbit_coupling_included": true, "bare_ionisation_energy_eV": 4.98, "bare_electron_affinity_eV": 2.11}, "film": {"formula": "MoTe2", "space_group": "P6_3/mmc", "lattice_lengths_A": [3.546, 3.546, 14.239], "face": "(0001)", "cells_in_the_ending": 1, "outer_planes_before_relaxing": "Te, Mo at 1.8 Å", "on_the_relaxed_bare_face": "each element's outermost atom lies at a depth of 0.0 Å for Te and 1.8 Å for Mo", "note": "The lattice lengths are the unstrained crystal's, and the bare levels the strained film's.", "hse06_gap_eV": 1.21, "r2scan_rvv10_gap_without_spin_orbit_coupling_eV": 0.9, "spin_orbit_coupling_included": true, "bare_ionisation_energy_eV": 5.15, "bare_electron_affinity_eV": 3.94}, "fit": "11 cells of MoTe₂(0001) on 2 of RbLaSe₂(11-20), with [14-50] along [2-201], in 121.4 Å² and 204 atoms; the film is strained by +2.1% and −0.7% in the plane and −0.4% along its normal", "values": {"valence_offset_eV": 0.17, "conduction_offset_eV": -1.5, "work_of_separation_J_per_m2": 0.33, "shortest_distance_across_A": 3.48, "interface_dipole_eV": 0.34, "alignment": "straddling (type I), with the lower conduction edge in MoTe₂ and the higher valence edge in MoTe₂"}, "standard_errors": {}, "definitions": {"valence_offset_eV": "The film's valence edge less the substrate's.", "conduction_offset_eV": "The film's conduction edge less the substrate's.", "work_of_separation_J_per_m2": "The energy to part the interface into two relaxed slabs, with the film still strained.", "shortest_distance_across_A": "The shortest distance between an atom of the substrate and one of the film.", "interface_dipole_eV": "How far joining raises the film's levels against the substrate's, from where a common vacuum level puts them."}, "search": ["the learned potential PET-MAD, with D3's dispersion, relaxed 32 placings, and has a work of separation of 0.43 J/m² for this one", "RbLaSe₂ ends, before relaxing and in one cell of its face, in RbLaSe₂, RbLaSe₂ at 2.2 Å", "MoTe₂ ends, before relaxing and in one cell of its face, in Te, Mo at 1.8 Å"], "other_endings": [], "bonding": "shortest distance across 3.48 Å (Te–Rb, the film's atom first); contacts within 1.17 times their covalent radii and 0.7 Å of both atoms' shortest: Te–Rb 2.5 per nm² at 3.48–3.90 Å, Te–La 3.3 per nm² at 3.68–3.97 Å", "structure": {"cell_A": [[-5.13, 7.886, 0.0], [-10.26, -7.886, 0.0], [0.0, 0.0, 60.48]], "symbols": "Rb La Se Se Rb La Se Se Rb La Se Se Rb La Se Se Rb La Se Se Rb La Se Se Rb La Se Se Rb La Se Se Rb La Se Se Rb La Se Se Rb La Se Se Rb La Se Se Rb La Se Se Rb La Se Se Rb La Se Se Rb La Se Se Rb La Se Se Rb La Se Se Te Mo Te Te Mo Te Te Mo Te Te Mo Te Te Mo Te Te Mo Te Te Mo Te Te Mo Te Te Mo Te Te Mo Te Te Mo Te Te Mo Te Te Mo Te Te Mo Te Te Mo Te Te Mo Te Te Mo Te Te Mo Te Te Mo Te Te Mo Te Te Mo Te Te Mo Te Te Mo Te Te Mo Te Te Mo Te Te Mo Te Te Mo Te Te Mo Te Te Mo Te Te Mo Te Te Mo Te Te Mo Te Te Mo Te Te Mo Te Te Mo Te Te Mo Te Te Mo Te Te Mo Te Te Mo Te Te Mo Te Te Mo Te Te Mo Te Te Mo Te Te Mo Te", "substrate_atoms": 72, "positions_from_the_learned_potential_A": [[-0.0, 0.0, 7.34], [-2.57, 3.94, 7.8], [-4.96, 2.39, 7.5], [-10.43, -2.39, 7.5], [-3.85, -0.0, 9.67], [-8.98, -3.94, 9.56], [-11.53, -5.62, 9.71], [-3.87, 5.62, 9.71], [-0.0, 0.0, 11.94], [-2.57, 3.94, 11.94], [-5.13, 2.33, 11.94], [-10.26, -2.33, 11.94], [-3.85, 0.0, 14.16], [-8.98, -3.94, 14.16], [-11.54, -5.56, 14.16], [-3.85, 5.56, 14.16], [-0.0, 0.0, 16.38], [-2.57, 3.94, 16.38], [-5.13, 2.33, 16.38], [-10.26, -2.33, 16.38], [-3.85, 0.0, 18.6], [-8.98, -3.94, 18.6], [-11.54, -5.56, 18.6], [-3.85, 5.56, 18.6], [-10.26, -7.88, 20.8], [-12.83, -3.93, 20.79], [-5.12, 2.34, 20.78], [-10.27, -2.34, 20.76], [-3.84, -0.01, 23.03], [-8.98, -3.92, 23.13], [-11.57, -5.52, 23.03], [-3.86, 5.59, 23.02], [-7.49, -0.01, 25.22], [-12.8, -3.86, 25.1], [-4.92, 2.39, 25.12], [-10.35, -2.3, 25.11], [-7.7, 0.0, 7.34], [-5.13, -3.94, 7.8], [-7.53, -5.49, 7.5], [-7.87, 5.49, 7.5], [-11.55, -0.0, 9.67], [-6.41, 3.94, 9.56], [-8.96, 2.27, 9.71], [-6.44, -2.27, 9.71], [-7.7, 0.0, 11.94], [-5.13, -3.94, 11.94], [-7.7, -5.56, 11.94], [-7.7, 5.56, 11.94], [-11.54, 0.0, 14.16], [-6.41, 3.94, 14.16], [-8.98, 2.33, 14.16], [-6.41, -2.33, 14.16], [-7.7, 0.0, 16.38], [-5.13, -3.94, 16.38], [-7.7, -5.56, 16.38], [-7.7, 5.56, 16.38], [-11.54, 0.0, 18.6], [-6.41, 3.94, 18.6], [-8.98, 2.33, 18.6], [-6.41, -2.33, 18.6], [-7.69, -0.02, 20.81], [-10.25, 3.93, 20.8], [-7.69, -5.53, 20.77], [-7.69, 5.53, 20.79], [-11.55, 0.01, 23.03], [-6.4, 3.92, 23.13], [-8.97, 2.27, 23.03], [-6.38, -2.35, 23.03], [-0.16, -0.03, 25.1], [-10.28, 3.86, 25.09], [-7.64, -5.54, 25.11], [-7.87, 5.47, 25.11], [-5.79, 6.55, 53.14], [-2.69, -1.1, 51.36], [-5.79, 6.55, 49.58], [-2.72, -1.1, 46.11], [-5.82, 6.55, 44.32], [-2.73, -1.1, 42.53], [-5.82, 6.55, 39.02], [-2.72, -1.1, 37.24], [-5.82, 6.55, 35.45], [-2.76, -1.1, 31.95], [-5.85, 6.54, 30.19], [-2.74, -1.08, 28.4], [-3.92, -2.77, 53.14], [-5.96, -2.53, 51.36], [-3.92, -2.77, 49.58], [-5.99, -2.54, 46.11], [-3.96, -2.77, 44.32], [-5.99, -2.54, 42.53], [-3.95, -2.77, 39.02], [-5.99, -2.54, 37.24], [-3.95, -2.77, 35.45], [-6.0, -2.55, 31.96], [-3.98, -2.78, 30.15], [-6.02, -2.56, 28.37], [-7.19, -4.2, 53.14], [-9.22, -3.97, 51.36], [-7.19, -4.2, 49.58], [-9.25, -3.97, 46.11], [-7.22, -4.21, 44.32], [-9.25, -3.97, 42.53], [-7.22, -4.21, 39.02], [-9.25, -3.97, 37.24], [-7.22, -4.21, 35.45], [-9.27, -3.98, 31.97], [-7.25, -4.22, 30.18], [-9.27, -3.99, 28.38], [-2.99, 4.4, 53.14], [-5.02, 4.64, 51.36], [-2.99, 4.4, 49.58], [-5.06, 4.63, 46.11], [-3.02, 4.4, 44.32], [-5.06, 4.63, 42.53], [-3.02, 4.4, 39.02], [-5.05, 4.63, 37.24], [-3.02, 4.4, 35.45], [-5.09, 4.62, 31.95], [-3.06, 4.4, 30.18], [-5.08, 4.65, 28.36], [-6.25, 2.96, 53.14], [-8.29, 3.2, 51.36], [-6.25, 2.97, 49.58], [-8.32, 3.2, 46.11], [-6.29, 2.96, 44.32], [-8.32, 3.2, 42.53], [-6.28, 2.96, 39.02], [-8.32, 3.2, 37.24], [-6.28, 2.96, 35.45], [-8.33, 3.21, 31.96], [-6.32, 2.96, 30.15], [-8.36, 3.17, 28.37], [-9.52, 1.53, 53.14], [-11.55, 1.77, 51.36], [-9.52, 1.53, 49.58], [-11.59, 1.76, 46.11], [-9.55, 1.53, 44.32], [-11.59, 1.77, 42.53], [-9.55, 1.53, 39.02], [-11.58, 1.76, 37.24], [-9.55, 1.53, 35.45], [-11.6, 1.76, 31.99], [-9.57, 1.53, 30.21], [-11.58, 1.74, 28.42], [-12.78, 0.1, 53.14], [-14.82, 0.33, 51.36], [-12.78, 0.1, 49.58], [-14.85, 0.33, 46.11], [-12.82, 0.1, 44.32], [-14.85, 0.33, 42.53], [-12.81, 0.09, 39.02], [-14.85, 0.33, 37.24], [-12.81, 0.1, 35.45], [-14.87, 0.33, 31.98], [-12.82, 0.08, 30.21], [-14.85, 0.34, 28.45], [-10.45, -5.64, 53.14], [-2.23, 2.48, 51.36], [-10.45, -5.64, 49.58], [-2.26, 2.48, 46.11], [-10.49, -5.64, 44.32], [-2.26, 2.48, 42.53], [-10.48, -5.64, 39.02], [-2.25, 2.48, 37.24], [-10.48, -5.64, 35.45], [-2.29, 2.48, 31.97], [-10.5, -5.62, 30.19], [-2.27, 2.48, 28.39], [-3.46, 0.81, 53.14], [-5.49, 1.05, 51.36], [-3.46, 0.82, 49.58], [-5.52, 1.05, 46.11], [-3.49, 0.81, 44.32], [-5.52, 1.05, 42.53], [-3.49, 0.81, 39.02], [-5.52, 1.05, 37.24], [-3.49, 0.81, 35.45], [-5.56, 1.05, 31.95], [-3.52, 0.82, 30.18], [-5.55, 1.02, 28.39], [-6.72, -0.62, 53.14], [-8.75, -0.38, 51.36], [-6.72, -0.62, 49.58], [-8.79, -0.39, 46.11], [-6.76, -0.62, 44.32], [-8.79, -0.39, 42.53], [-6.75, -0.62, 39.02], [-8.78, -0.39, 37.24], [-6.75, -0.62, 35.45], [-8.81, -0.41, 31.97], [-6.78, -0.64, 30.18], [-8.84, -0.4, 28.44], [-9.98, -2.05, 53.14], [-12.02, -1.82, 51.36], [-9.98, -2.05, 49.58], [-12.05, -1.82, 46.11], [-10.02, -2.05, 44.32], [-12.05, -1.82, 42.53], [-10.02, -2.06, 39.02], [-12.05, -1.82, 37.24], [-10.02, -2.06, 35.45], [-12.08, -1.84, 31.98], [-10.06, -2.09, 30.18], [-12.09, -1.83, 28.39]], "relaxed_positions_A": [[-0.0, 0.0, 7.34], [-2.57, 3.94, 7.8], [-4.96, 2.39, 7.5], [-10.43, -2.39, 7.5], [-3.85, -0.0, 9.67], [-8.98, -3.94, 9.56], [-11.53, -5.62, 9.71], [-3.87, 5.62, 9.71], [0.0, 0.0, 11.94], [-2.57, 3.94, 11.94], [-5.13, 2.33, 11.94], [-10.26, -2.33, 11.94], [-3.85, 0.0, 14.16], [-8.98, -3.94, 14.16], [-11.54, -5.56, 14.16], [-3.85, 5.56, 14.16], [0.0, 0.0, 16.38], [-2.57, 3.94, 16.38], [-5.13, 2.33, 16.38], [-10.26, -2.33, 16.38], [-3.85, 0.0, 18.6], [-8.98, -3.94, 18.6], [-11.54, -5.56, 18.6], [-3.85, 5.56, 18.6], [-10.26, -7.87, 20.8], [-12.83, -3.93, 20.78], [-5.13, 2.33, 20.81], [-10.27, -2.33, 20.79], [-3.84, -0.01, 23.04], [-8.98, -3.92, 23.11], [-11.57, -5.53, 23.05], [-3.85, 5.6, 23.03], [-7.52, 0.0, 25.2], [-12.79, -3.86, 25.09], [-4.92, 2.39, 25.17], [-10.33, -2.3, 25.15], [-7.7, 0.0, 7.34], [-5.13, -3.94, 7.8], [-7.53, -5.49, 7.5], [-7.87, 5.49, 7.5], [-11.55, -0.0, 9.67], [-6.41, 3.94, 9.56], [-8.96, 2.27, 9.71], [-6.44, -2.27, 9.71], [-7.7, 0.0, 11.94], [-5.13, -3.94, 11.94], [-7.7, -5.56, 11.94], [-7.7, 5.56, 11.94], [-11.54, 0.0, 14.16], [-6.41, 3.94, 14.16], [-8.98, 2.33, 14.16], [-6.41, -2.33, 14.16], [-7.7, 0.0, 16.38], [-5.13, -3.94, 16.38], [-7.7, -5.56, 16.38], [-7.7, 5.56, 16.38], [-11.54, 0.0, 18.6], [-6.41, 3.94, 18.6], [-8.98, 2.33, 18.6], [-6.41, -2.33, 18.6], [-7.69, -0.02, 20.8], [-10.25, 3.93, 20.78], [-7.69, -5.54, 20.8], [-7.69, 5.54, 20.82], [-11.55, 0.01, 23.04], [-6.4, 3.92, 23.13], [-8.97, 2.26, 23.04], [-6.38, -2.33, 23.05], [-0.16, -0.03, 25.09], [-10.29, 3.86, 25.07], [-7.66, -5.55, 25.15], [-7.87, 5.46, 25.16], [-5.8, 6.55, 53.18], [-2.7, -1.1, 51.4], [-5.8, 6.56, 49.61], [-2.74, -1.1, 46.15], [-5.83, 6.55, 44.36], [-2.74, -1.1, 42.57], [-5.83, 6.55, 39.06], [-2.73, -1.1, 37.27], [-5.83, 6.55, 35.49], [-2.76, -1.1, 31.99], [-5.86, 6.55, 30.22], [-2.74, -1.08, 28.41], [-3.93, -2.77, 53.18], [-5.97, -2.53, 51.4], [-3.93, -2.76, 49.61], [-6.0, -2.53, 46.15], [-3.97, -2.77, 44.36], [-6.0, -2.53, 42.57], [-3.96, -2.77, 39.06], [-6.0, -2.53, 37.27], [-3.96, -2.77, 35.49], [-6.0, -2.55, 31.97], [-3.96, -2.77, 30.17], [-6.02, -2.55, 28.41], [-7.2, -4.2, 53.18], [-9.23, -3.96, 51.4], [-7.2, -4.2, 49.61], [-9.27, -3.97, 46.15], [-7.23, -4.2, 44.36], [-9.27, -3.97, 42.57], [-7.23, -4.2, 39.06], [-9.26, -3.97, 37.27], [-7.23, -4.2, 35.49], [-9.27, -3.97, 32.01], [-7.25, -4.22, 30.21], [-9.27, -3.97, 28.4], [-3.0, 4.4, 53.18], [-5.04, 4.64, 51.4], [-3.0, 4.4, 49.61], [-5.07, 4.64, 46.15], [-3.04, 4.4, 44.36], [-5.07, 4.64, 42.57], [-3.03, 4.4, 39.06], [-5.06, 4.64, 37.27], [-3.03, 4.4, 35.49], [-5.09, 4.62, 31.98], [-3.06, 4.41, 30.21], [-5.08, 4.66, 28.39], [-6.26, 2.97, 53.18], [-8.3, 3.21, 51.4], [-6.27, 2.97, 49.61], [-8.33, 3.2, 46.15], [-6.3, 2.97, 44.36], [-8.33, 3.2, 42.57], [-6.3, 2.97, 39.06], [-8.33, 3.2, 37.27], [-6.3, 2.97, 35.49], [-8.32, 3.22, 31.98], [-6.31, 2.97, 30.16], [-8.36, 3.17, 28.4], [-9.53, 1.54, 53.18], [-11.56, 1.77, 51.4], [-9.53, 1.54, 49.61], [-11.6, 1.77, 46.15], [-9.57, 1.53, 44.36], [-11.6, 1.77, 42.57], [-9.56, 1.53, 39.06], [-11.59, 1.77, 37.27], [-9.56, 1.53, 35.49], [-11.61, 1.77, 32.02], [-9.57, 1.53, 30.25], [-11.58, 1.76, 28.44], [-12.79, 0.1, 53.18], [-14.83, 0.34, 51.4], [-12.79, 0.1, 49.61], [-14.86, 0.33, 46.15], [-12.83, 0.1, 44.36], [-14.86, 0.34, 42.57], [-12.83, 0.1, 39.06], [-14.86, 0.34, 37.27], [-12.83, 0.1, 35.49], [-14.87, 0.33, 32.0], [-12.81, 0.09, 30.23], [-14.85, 0.34, 28.48], [-10.46, -5.63, 53.18], [-2.24, 2.49, 51.4], [-10.46, -5.63, 49.61], [-2.27, 2.48, 46.15], [-10.5, -5.63, 44.36], [-2.27, 2.49, 42.57], [-10.49, -5.64, 39.06], [-2.27, 2.49, 37.27], [-10.49, -5.64, 35.49], [-2.29, 2.49, 31.98], [-10.49, -5.61, 30.22], [-2.27, 2.49, 28.42], [-3.47, 0.82, 53.18], [-5.5, 1.06, 51.4], [-3.47, 0.82, 49.61], [-5.53, 1.05, 46.15], [-3.5, 0.82, 44.36], [-5.54, 1.05, 42.57], [-3.5, 0.82, 39.06], [-5.53, 1.05, 37.27], [-3.5, 0.82, 35.49], [-5.56, 1.06, 31.98], [-3.53, 0.82, 30.2], [-5.56, 1.03, 28.41], [-6.73, -0.62, 53.18], [-8.77, -0.38, 51.4], [-6.73, -0.61, 49.61], [-8.8, -0.38, 46.15], [-6.77, -0.62, 44.36], [-8.8, -0.38, 42.57], [-6.76, -0.62, 39.06], [-8.8, -0.38, 37.27], [-6.76, -0.62, 35.49], [-8.81, -0.41, 32.0], [-6.78, -0.63, 30.21], [-8.84, -0.39, 28.47], [-10.0, -2.05, 53.18], [-12.03, -1.81, 51.4], [-10.0, -2.05, 49.61], [-12.06, -1.82, 46.15], [-10.03, -2.05, 44.36], [-12.06, -1.81, 42.57], [-10.03, -2.05, 39.06], [-12.06, -1.82, 37.27], [-10.03, -2.05, 35.49], [-12.08, -1.84, 32.0], [-10.05, -2.09, 30.21], [-12.08, -1.82, 28.42]], "largest_force_eV_per_A": 0.062}, "run_times": ["structure search with the learned potential PET-MAD and D3 (204 atoms): 185 s on 16 vCPUs (AMD EPYC).", "r²SCAN+rVV10 potentials and edges of a bulk crystal in our DFT code, 2 runs (4 to 6 atoms): 4 to 5 s each on 16 vCPUs (AMD EPYC).", "HSE06 band edges of a bulk crystal in our DFT code, 2 runs (4 to 6 atoms): 10 to 31 s each on 16 vCPUs (AMD EPYC, Intel Xeon).", "r²SCAN+rVV10 relaxation of a slab in our DFT code, 3 runs (72 to 204 atoms): 72 to 1,303 s each on 16 vCPUs (AMD EPYC).", "r²SCAN+rVV10 single point of a slab in our DFT code, 3 runs (72 to 204 atoms): 58 to 377 s each on 16 vCPUs (AMD EPYC)."]}